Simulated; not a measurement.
{"material": "Fd-3m La₂Hf₂O₇(110) on P2₁/c As₂Se₃(010)", "family": "junctions of semiconductors and insulators", "design": {"substrate": "As2Se3", "film": "La2Hf2O7", "fit": 1}, "method": "One abrupt interface between two stoichiometric slabs in vacuum, at 0 K, with the film strained to the substrate. Indices are on the axes of each space group's standard setting. Each crystal was relaxed beforehand in r²SCAN+rVV10 in VASP. The learned potential PET-MAD ranked its faces and endings, and with D3 chose the arrangement, and but for magnetic metals and some other magnets set the film's thinning and inner displacements and each slab's far face, which DFT holds as they are. r²SCAN+rVV10 in our DFT code (PAW, 480 eV, dipole correction) relaxed up to 6 Å on each side of the interface, and the same atoms of each slab alone, for up to three pairs of endings. The values are those of the pair with the highest work of separation less the cost of its two cuts, which is the potential's less what the bare slabs gain in DFT. Band edges are those of the unstrained bulk crystals in HSE06, plus any spin–orbit shift from r²SCAN in VASP, lined up by the atoms' potentials in each slab's middle, and followed to the interface along any field there.", "check_against_measurements": {"summary": "The valence offsets were compared with published measurements on 103 pairs, whatever face was measured, and the conduction offsets on 40, many of them derived from measured gaps. They were 0.91 and 0.93 eV off (root mean square). Half of the valence offsets were within 0.38 eV, but 19 missed by over 1 eV, and the worst by 3.9 eV. Sorted afterwards, those with a face that is said to be made neutral by a partly filled plane, or with a warning of a field, did no better than predicting no change, and those with a gap of over 6 eV were about 1.2 eV off. The work and the dipole are unchecked. About a fifth of the library was added after this comparison: most of its magnets, ordered alloys and semimetals, every crystal of over 24 atoms, and those with Pr, Nd or a noble gas.", "properties": {"valence offset": {"bar": "missed, with a mean error in a change of 0.92 eV, against a bar of 0.35 and 1.76 for predicting no change", "least_change_taken_as_resolved": "0.95 eV"}, "conduction offset": {"bar": "missed, with a mean error in a change of 0.70 eV, against a bar of 0.35 and 1.42 for predicting no change", "least_change_taken_as_resolved": "0.95 eV"}}}, "known_limit": "Our DFT code often warns that a k-mesh, which is shifted off Γ, lacks the crystal's symmetry. For 107 bulk crystals with that warning, the HSE06 gaps were within 0.1 eV of VASP's. Its effect on the slabs is untested.", "warnings": ["Nothing tests how far the two crystals would react in time, or whether this interface could be grown. Other faces, endings or oxygen contents can give very different values."], "caution": "Some of these results are doubtful; see the notes after them.", "substrate": {"formula": "As2Se3", "space_group": "P2_1/c", "lattice_lengths_A": [4.306, 9.982, 12.828], "face": "(010)", "cells_in_the_ending": 1, "outer_planes_before_relaxing": "Se₂, As₂Se at 1.0 Å, As₂Se at 2.2 Å, Se₂ at 3.0 Å", "on_the_relaxed_bare_face": "each element's outermost atom lies at a depth of 0.0 Å for Se and 0.8 Å for As", "hse06_gap_eV": 1.96, "r2scan_rvv10_gap_without_spin_orbit_coupling_eV": 1.47, "spin_orbit_coupling_included": true, "bare_ionisation_energy_eV": 5.66, "bare_electron_affinity_eV": 3.69}, "film": {"formula": "La2Hf2O7", "space_group": "Fd-3m", "lattice_lengths_A": [10.736, 10.736, 10.736], "face": "(110)", "cells_in_the_ending": 1, "outer_planes_before_relaxing": "O₂, LaHf at 0.3 Å, O₂ at 0.7 Å, La₂Hf₂O₆ at 2.2 Å (the cut goes through a plane of O₄, and leaves it partly filled, with O₂)", "on_the_relaxed_bare_face": "each element's outermost atom lies at a depth of 0.0 Å for O, 0.2 Å for La and 0.4 Å for Hf", "note": "The lattice lengths are the unstrained crystal's, and the bare levels the strained film's.", "hse06_gap_eV": 5.9, "r2scan_rvv10_gap_without_spin_orbit_coupling_eV": 4.76, "spin_orbit_coupling_included": true, "bare_ionisation_energy_eV": 6.62, "bare_electron_affinity_eV": 0.72}, "fit": "2 cells of La₂Hf₂O₇(110) on 3 of As₂Se₃(010), with [1-12] along [201], in 156.6 Å² and 370 atoms; the film is strained by −1.5% and −2.5% in the plane and +1.6% along its normal", "values": {"valence_offset_eV": -1.07, "conduction_offset_eV": 2.87, "work_of_separation_J_per_m2": 0.33, "shortest_distance_across_A": 2.65, "interface_dipole_eV": -0.11, "alignment": "straddling (type I), with the lower conduction edge in As₂Se₃ and the higher valence edge in As₂Se₃"}, "standard_errors": {}, "definitions": {"valence_offset_eV": "The film's valence edge less the substrate's.", "conduction_offset_eV": "The film's conduction edge less the substrate's.", "work_of_separation_J_per_m2": "The energy to part the interface into two relaxed slabs, with the film still strained.", "shortest_distance_across_A": "The shortest distance between an atom of the substrate and one of the film.", "interface_dipole_eV": "How far joining raises the film's levels against the substrate's, from where a common vacuum level puts them."}, "search": ["the learned potential PET-MAD, with D3's dispersion, relaxed 32 placings, and has a work of separation of 0.37 J/m² for this one", "As₂Se₃ ends, before relaxing and in one cell of its face, in Se₂, As₂Se at 1.0 Å, As₂Se at 2.2 Å, Se₂ at 3.0 Å", "La₂Hf₂O₇ ends, before relaxing and in one cell of its face, in O₂, LaHf at 0.3 Å, O₂ at 0.7 Å, La₂Hf₂O₆ at 2.2 Å (the cut goes through a plane of O₄, and leaves it partly filled, with O₂)"], "other_endings": [], "bonding": "shortest distance across 2.65 Å (O–Se, the film's atom first); contacts within 1.17 times their covalent radii and 0.7 Å of both atoms' shortest: Hf–Se 1.3 per nm² at 2.91–2.93 Å, La–Se 0.6 per nm² at 3.47 Å, La–As 1.3 per nm² at 3.49–3.61 Å", "structure": {"cell_A": [[-4.416, 12.122, 0.0], [-12.919, 0.0, 0.0], [0.0, 0.0, 60.48]], "symbols": "Se Se As As Se Se As As Se Se Se Se As As Se Se As As Se Se Se Se As As Se Se As As Se Se Se Se As As Se Se As As Se Se Se Se As As Se Se As As Se Se Se Se As As Se Se As As Se Se Se Se As As Se Se As As Se Se Se Se As As Se Se As As Se Se Se Se As As Se Se As As Se Se Se Se As As Se Se As As Se Se Se Se As As Se Se As As Se Se Se Se As As Se Se As As Se Se Se Se As As Se Se As As Se Se Se Se As As Se Se As As Se Se Se Se As As Se Se As As Se Se O O La Hf O O La La Hf Hf O O O O O O O O O O La La Hf Hf O O O O La La Hf Hf O O O O O O O O O O La La Hf Hf O O O O La La Hf Hf O O O O O O O O O O La La Hf Hf O O O O La La Hf Hf O O O O O O O O O O La La Hf Hf O O O O La La Hf Hf O O O O O O O O La Hf O O O O La Hf O O La La Hf Hf O O O O O O O O O O La La Hf Hf O O O O La La Hf Hf O O O O O O O O O O La La Hf Hf O O O O La La Hf Hf O O O O O O O O O O La La Hf Hf O O O O La La Hf Hf O O O O O O O O O O La La Hf Hf O O O O La La Hf Hf O O O O O O O O La Hf O O", "substrate_atoms": 150, "positions_from_the_learned_potential_A": [[-6.3, 10.37, 7.85], [-6.23, 4.96, 8.0], [-4.76, 12.05, 8.7], [-4.67, 3.3, 8.84], [-8.28, 7.64, 8.9], [-6.08, 1.57, 9.84], [-6.87, 9.35, 9.93], [-6.87, 6.02, 10.05], [-8.44, 11.0, 10.76], [-8.4, 4.33, 10.93], [-4.49, 7.92, 12.83], [-4.44, 1.18, 13.12], [-6.0, 6.2, 13.68], [-6.0, 2.86, 13.9], [-6.81, 10.65, 13.94], [-4.6, 4.59, 14.9], [-8.21, 8.92, 14.95], [-8.1, 0.13, 15.17], [-6.64, 7.25, 15.73], [-6.59, 1.86, 16.02], [-6.44, 10.26, 17.82], [-6.39, 4.88, 18.11], [-4.93, 11.99, 18.67], [-4.82, 3.2, 18.89], [-8.43, 7.53, 18.94], [-6.22, 1.47, 19.9], [-7.02, 9.26, 19.94], [-7.03, 5.93, 20.16], [-8.59, 10.94, 20.72], [-8.54, 4.2, 21.01], [-4.49, 7.92, 22.81], [-4.44, 1.18, 23.1], [-6.0, 6.2, 23.66], [-6.0, 2.86, 23.88], [-6.81, 10.65, 23.93], [-4.6, 4.59, 24.89], [-8.21, 8.92, 24.93], [-8.1, 0.13, 25.15], [-6.64, 7.25, 25.71], [-6.59, 1.86, 26.0], [-6.24, 10.24, 27.89], [-6.0, 5.01, 28.03], [-4.78, 12.06, 28.54], [-4.54, 3.26, 28.92], [-8.25, 7.65, 29.09], [-6.01, 1.54, 29.89], [-6.85, 9.41, 30.05], [-6.71, 6.01, 30.08], [-8.33, 11.13, 30.82], [-7.99, 4.11, 30.8], [-14.91, 10.37, 7.85], [-1.93, 4.96, 8.0], [-13.37, 12.05, 8.7], [-13.29, 3.3, 8.84], [-3.98, 7.64, 8.9], [-1.77, 1.57, 9.84], [-15.48, 9.35, 9.93], [-2.56, 6.02, 10.05], [-4.14, 11.0, 10.76], [-4.09, 4.33, 10.93], [-13.1, 7.92, 12.83], [-13.05, 1.18, 13.12], [-14.61, 6.2, 13.68], [-1.7, 2.86, 13.9], [-15.42, 10.65, 13.94], [-13.21, 4.59, 14.9], [-3.91, 8.92, 14.95], [-3.79, 0.13, 15.17], [-15.26, 7.25, 15.73], [-2.28, 1.86, 16.02], [-15.05, 10.26, 17.82], [-2.08, 4.88, 18.11], [-13.54, 11.99, 18.67], [-13.43, 3.2, 18.89], [-4.12, 7.53, 18.94], [-1.91, 1.47, 19.9], [-15.64, 9.26, 19.94], [-2.72, 5.93, 20.16], [-4.29, 10.94, 20.72], [-4.23, 4.2, 21.01], [-13.1, 7.92, 22.81], [-13.05, 1.18, 23.1], [-14.61, 6.2, 23.66], [-1.7, 2.86, 23.88], [-15.42, 10.65, 23.93], [-13.21, 4.59, 24.89], [-3.91, 8.92, 24.93], [-3.79, 0.13, 25.15], [-15.26, 7.25, 25.71], [-2.28, 1.86, 26.0], [-14.65, 10.24, 27.95], [-1.92, 4.99, 28.13], [-13.16, 11.96, 28.82], [-13.29, 3.26, 28.76], [-3.87, 7.62, 29.19], [-1.76, 1.5, 29.75], [-15.3, 9.32, 30.07], [-2.46, 5.91, 30.27], [-16.76, 11.17, 30.6], [-4.04, 4.23, 31.05], [-10.61, 10.37, 7.85], [-10.54, 4.96, 8.0], [-9.07, 12.05, 8.7], [-8.98, 3.3, 8.84], [-12.59, 7.64, 8.9], [-10.39, 1.57, 9.84], [-11.17, 9.35, 9.93], [-11.17, 6.02, 10.05], [-12.75, 11.0, 10.76], [-12.7, 4.33, 10.93], [-8.8, 7.92, 12.83], [-8.74, 1.18, 13.12], [-10.3, 6.2, 13.68], [-10.31, 2.86, 13.9], [-11.11, 10.65, 13.94], [-8.91, 4.59, 14.9], [-12.52, 8.92, 14.95], [-12.4, 0.13, 15.17], [-10.95, 7.25, 15.73], [-10.89, 1.86, 16.02], [-10.75, 10.26, 17.82], [-10.69, 4.88, 18.11], [-9.24, 11.99, 18.67], [-9.12, 3.2, 18.89], [-12.74, 7.53, 18.94], [-10.53, 1.47, 19.9], [-11.33, 9.26, 19.94], [-11.34, 5.93, 20.16], [-12.9, 10.94, 20.72], [-12.85, 4.2, 21.01], [-8.8, 7.92, 22.81], [-8.74, 1.18, 23.1], [-10.3, 6.2, 23.66], [-10.31, 2.86, 23.88], [-11.11, 10.65, 23.93], [-8.91, 4.59, 24.89], [-12.52, 8.92, 24.93], [-12.4, 0.13, 25.15], [-10.95, 7.25, 25.71], [-10.89, 1.86, 26.0], [-10.59, 10.2, 28.09], [-10.48, 5.0, 28.17], [-9.07, 12.01, 28.72], [-8.88, 3.3, 28.7], [-12.47, 7.54, 29.34], [-10.27, 1.57, 29.75], [-11.06, 9.31, 30.29], [-11.1, 5.77, 30.37], [-12.65, 11.05, 30.98], [-12.7, 4.04, 30.95], [-10.89, 4.34, 52.63], [-13.21, 1.03, 52.63], [-10.83, 1.82, 52.44], [-9.01, 5.08, 52.25], [-6.95, 5.39, 52.02], [-4.35, 9.09, 52.02], [-1.3, 1.99, 50.65], [-12.14, 4.96, 50.64], [-5.74, 4.93, 50.46], [-3.51, 8.12, 50.46], [-11.82, 2.52, 50.57], [-12.02, 7.18, 50.49], [-14.62, 9.0, 50.61], [-4.79, 6.64, 50.97], [-9.57, 5.46, 50.43], [-14.45, 4.36, 50.5], [-15.56, 11.58, 48.95], [-4.37, 4.46, 48.96], [-2.6, 7.0, 48.96], [-8.7, 2.93, 48.96], [-13.15, 7.97, 48.69], [-11.12, 2.03, 48.48], [-4.64, 11.05, 48.53], [-2.36, 4.94, 48.69], [-10.81, 4.46, 48.21], [-13.35, 5.44, 48.21], [-2.18, 2.96, 48.21], [-0.38, 0.91, 48.21], [-3.5, 8.0, 46.66], [-5.63, 4.97, 46.66], [-12.09, 4.97, 46.66], [-1.3, 1.94, 46.66], [-14.25, 8.74, 46.66], [-9.92, 1.2, 46.66], [-12.43, 2.95, 46.66], [-3.08, 0.93, 46.66], [-3.09, 5.45, 46.66], [-3.92, 10.56, 46.66], [-13.35, 5.46, 45.07], [-10.83, 4.48, 45.07], [-0.4, 0.93, 45.08], [-2.19, 2.95, 45.07], [-10.98, 1.94, 44.73], [-4.53, 1.94, 44.73], [-2.4, 4.97, 44.73], [-4.61, 11.03, 44.73], [-4.37, 4.48, 44.39], [-15.55, 11.52, 44.39], [-8.65, 2.95, 44.39], [-2.61, 6.99, 44.39], [-1.3, 1.94, 42.8], [-12.09, 4.97, 42.8], [-5.63, 4.97, 42.8], [-3.5, 8.0, 42.8], [-12.04, 2.68, 42.81], [-3.46, 1.2, 42.8], [-5.97, 2.95, 42.8], [-5.29, 6.99, 42.81], [-5.29, 11.51, 42.8], [-1.71, 4.5, 42.8], [-6.89, 5.46, 41.22], [-4.37, 4.48, 41.22], [-2.61, 6.99, 41.22], [-4.4, 9.01, 41.22], [-4.52, 1.94, 40.88], [-10.99, 1.94, 40.88], [-4.61, 11.03, 40.88], [-2.4, 4.97, 40.88], [-10.83, 4.48, 40.53], [-13.35, 5.46, 40.54], [-2.19, 2.95, 40.53], [-0.4, 0.93, 40.53], [-3.45, 7.92, 38.92], [-5.54, 4.94, 38.92], [-12.12, 5.01, 38.96], [-1.34, 1.96, 38.96], [-5.55, 2.66, 38.91], [-5.66, 7.25, 38.96], [-12.44, 2.96, 38.97], [-3.08, 0.93, 38.99], [-3.08, 5.45, 38.94], [-3.9, 10.53, 38.94], [-13.36, 5.47, 37.41], [-10.82, 4.48, 37.41], [-0.4, 0.92, 37.42], [-2.2, 2.97, 37.41], [-11.13, 2.04, 37.16], [-4.5, 1.92, 36.85], [-2.35, 4.93, 36.86], [-4.64, 11.05, 37.09], [-4.36, 4.45, 36.64], [-6.87, 5.52, 36.66], [-4.45, 8.98, 36.65], [-2.58, 6.99, 36.64], [-1.26, 1.96, 34.96], [-12.09, 4.94, 35.02], [-5.74, 4.94, 35.14], [-3.51, 8.12, 35.15], [-11.8, 2.52, 35.05], [-3.35, 1.12, 35.08], [-5.98, 2.94, 35.0], [-4.75, 6.61, 34.61], [-5.31, 11.5, 35.18], [-14.43, 4.36, 35.1], [-6.96, 5.41, 33.61], [-4.35, 9.09, 33.59], [-10.83, 1.79, 33.1], [-4.76, 11.13, 33.31], [-10.93, 4.46, 33.05], [-13.24, 1.05, 33.04], [-6.64, 10.4, 52.63], [-8.96, 7.09, 52.63], [-6.57, 7.88, 52.44], [-4.76, 11.14, 52.25], [-15.62, 11.45, 52.02], [-8.6, 3.03, 52.02], [-9.97, 8.06, 50.65], [-7.89, 11.02, 50.64], [-14.41, 10.99, 50.46], [-7.76, 2.05, 50.46], [-7.56, 8.58, 50.57], [-3.35, 1.12, 50.49], [-5.95, 2.93, 50.61], [-9.04, 0.58, 50.97], [-5.32, 11.53, 50.43], [-10.2, 10.43, 50.5], [-6.89, 5.51, 48.95], [-13.04, 10.52, 48.96], [-6.85, 0.93, 48.96], [-4.45, 8.99, 48.96], [-4.48, 1.91, 48.69], [-6.86, 8.09, 48.48], [-8.89, 4.99, 48.53], [-11.03, 11.0, 48.69], [-6.56, 10.53, 48.21], [-9.1, 11.51, 48.21], [-10.84, 9.02, 48.21], [-9.05, 6.98, 48.21], [-7.75, 1.94, 46.66], [-14.3, 11.03, 46.66], [-7.84, 11.03, 46.66], [-9.96, 8.0, 46.66], [-5.59, 2.68, 46.66], [-5.67, 7.26, 46.66], [-8.18, 9.01, 46.66], [-11.75, 6.99, 46.66], [-11.75, 11.51, 46.66], [-8.17, 4.5, 46.66], [-9.1, 11.52, 45.07], [-6.58, 10.54, 45.07], [-9.07, 6.99, 45.08], [-10.85, 9.01, 45.07], [-6.73, 8.0, 44.73], [-13.19, 8.0, 44.73], [-11.07, 11.03, 44.73], [-8.86, 4.97, 44.73], [-13.04, 10.54, 44.39], [-6.89, 5.46, 44.39], [-4.4, 9.01, 44.39], [-6.86, 0.93, 44.39], [-9.96, 8.0, 42.8], [-7.84, 11.03, 42.8], [-14.3, 11.03, 42.8], [-7.76, 1.94, 42.8], [-7.79, 8.74, 42.81], [-12.13, 7.26, 42.8], [-14.64, 9.01, 42.8], [-9.54, 0.93, 42.81], [-9.55, 5.45, 42.8], [-10.38, 10.56, 42.8], [-15.55, 11.52, 41.22], [-13.04, 10.54, 41.22], [-6.86, 0.93, 41.22], [-8.65, 2.95, 41.22], [-13.19, 8.0, 40.88], [-6.73, 8.0, 40.88], [-8.86, 4.97, 40.88], [-11.07, 11.03, 40.88], [-6.58, 10.54, 40.53], [-9.09, 11.52, 40.54], [-10.86, 9.01, 40.53], [-9.07, 6.99, 40.53], [-7.7, 1.86, 38.92], [-14.21, 11.01, 38.93], [-7.87, 11.06, 38.96], [-10.0, 8.02, 38.96], [-14.22, 8.72, 38.92], [-9.91, 1.19, 38.96], [-8.19, 9.02, 38.98], [-11.75, 6.99, 38.99], [-11.74, 11.5, 38.94], [-8.14, 4.48, 38.94], [-9.1, 11.52, 37.39], [-6.56, 10.54, 37.42], [-9.05, 6.97, 37.44], [-10.85, 9.03, 37.4], [-6.88, 8.1, 37.16], [-13.16, 7.99, 36.85], [-11.01, 10.99, 36.86], [-8.88, 4.99, 37.09], [-13.03, 10.52, 36.66], [-15.54, 11.59, 36.67], [-8.72, 2.91, 36.68], [-6.84, 0.93, 36.66], [-9.93, 8.04, 34.92], [-7.85, 11.0, 34.96], [-14.4, 11.01, 35.15], [-7.79, 2.05, 35.16], [-7.55, 8.57, 35.05], [-12.01, 7.2, 35.08], [-14.62, 9.01, 35.0], [-8.96, 0.52, 34.59], [-9.53, 5.5, 35.19], [-10.19, 10.42, 35.09], [-15.64, 11.49, 33.64], [-8.71, 3.05, 33.69], [-6.52, 7.85, 33.13], [-9.02, 5.1, 33.31], [-6.65, 10.37, 33.02], [-8.95, 7.12, 32.97]], "relaxed_positions_A": [[-6.3, 10.37, 7.85], [-6.23, 4.96, 8.0], [-4.76, 12.05, 8.7], [-4.67, 3.3, 8.84], [-8.28, 7.64, 8.9], [-6.08, 1.57, 9.84], [-6.87, 9.35, 9.93], [-6.87, 6.02, 10.05], [-8.44, 11.0, 10.76], [-8.4, 4.33, 10.93], [-4.49, 7.92, 12.83], [-4.44, 1.18, 13.12], [-6.0, 6.2, 13.68], [-6.0, 2.86, 13.9], [-6.81, 10.65, 13.94], [-4.6, 4.59, 14.9], [-8.21, 8.92, 14.95], [-8.1, 0.13, 15.17], [-6.64, 7.25, 15.73], [-6.59, 1.86, 16.02], [-6.44, 10.26, 17.82], [-6.39, 4.88, 18.11], [-4.93, 11.99, 18.67], [-4.82, 3.2, 18.89], [-8.43, 7.53, 18.94], [-6.22, 1.47, 19.9], [-7.02, 9.26, 19.94], [-7.03, 5.93, 20.16], [-8.59, 10.94, 20.72], [-8.54, 4.2, 21.01], [-4.49, 7.92, 22.81], [-4.44, 1.18, 23.1], [-6.0, 6.2, 23.66], [-6.0, 2.86, 23.88], [-6.81, 10.65, 23.93], [-4.6, 4.59, 24.89], [-8.21, 8.92, 24.93], [-8.1, 0.13, 25.15], [-6.64, 7.25, 25.71], [-6.59, 1.86, 26.0], [-6.19, 10.18, 27.87], [-5.97, 4.98, 28.05], [-4.74, 12.0, 28.53], [-4.51, 3.21, 28.88], [-8.2, 7.58, 29.07], [-5.94, 1.49, 29.87], [-6.8, 9.35, 30.03], [-6.7, 5.94, 30.11], [-8.23, 11.11, 30.81], [-7.97, 4.04, 30.82], [-14.91, 10.37, 7.85], [-1.93, 4.96, 8.0], [-13.37, 12.05, 8.7], [-13.29, 3.3, 8.84], [-3.98, 7.64, 8.9], [-1.77, 1.57, 9.84], [-15.48, 9.35, 9.93], [-2.56, 6.02, 10.05], [-4.14, 11.0, 10.76], [-4.09, 4.33, 10.93], [-13.1, 7.92, 12.83], [-13.05, 1.18, 13.12], [-14.61, 6.2, 13.68], [-1.7, 2.86, 13.9], [-15.42, 10.65, 13.94], [-13.21, 4.59, 14.9], [-3.91, 8.92, 14.95], [-3.79, 0.13, 15.17], [-15.26, 7.25, 15.73], [-2.28, 1.86, 16.02], [-15.05, 10.26, 17.82], [-2.08, 4.88, 18.11], [-13.54, 11.99, 18.67], [-13.43, 3.2, 18.89], [-4.12, 7.53, 18.94], [-1.91, 1.47, 19.9], [-15.64, 9.26, 19.94], [-2.72, 5.93, 20.16], [-4.29, 10.94, 20.72], [-4.23, 4.2, 21.01], [-13.1, 7.92, 22.81], [-13.05, 1.18, 23.1], [-14.61, 6.2, 23.66], [-1.7, 2.86, 23.88], [-15.42, 10.65, 23.93], [-13.21, 4.59, 24.89], [-3.91, 8.92, 24.93], [-3.79, 0.13, 25.15], [-15.26, 7.25, 25.71], [-2.28, 1.86, 26.0], [-14.6, 10.17, 27.93], [-1.83, 4.96, 28.14], [-13.12, 11.91, 28.78], [-13.21, 3.21, 28.75], [-3.8, 7.55, 29.14], [-1.68, 1.45, 29.75], [-15.28, 9.27, 30.06], [-2.43, 5.84, 30.28], [-16.75, 11.11, 30.58], [-3.98, 4.14, 31.03], [-10.61, 10.37, 7.85], [-10.54, 4.96, 8.0], [-9.07, 12.05, 8.7], [-8.98, 3.3, 8.84], [-12.59, 7.64, 8.9], [-10.39, 1.57, 9.84], [-11.17, 9.35, 9.93], [-11.17, 6.02, 10.05], [-12.75, 11.0, 10.76], [-12.7, 4.33, 10.93], [-8.8, 7.92, 12.83], [-8.74, 1.18, 13.12], [-10.3, 6.2, 13.68], [-10.31, 2.86, 13.9], [-11.11, 10.65, 13.94], [-8.91, 4.59, 14.9], [-12.52, 8.92, 14.95], [-12.4, 0.13, 15.17], [-10.95, 7.25, 15.73], [-10.89, 1.86, 16.02], [-10.75, 10.26, 17.82], [-10.69, 4.88, 18.11], [-9.24, 11.99, 18.67], [-9.12, 3.2, 18.89], [-12.74, 7.53, 18.94], [-10.53, 1.47, 19.9], [-11.33, 9.26, 19.94], [-11.34, 5.93, 20.16], [-12.9, 10.94, 20.72], [-12.85, 4.2, 21.01], [-8.8, 7.92, 22.81], [-8.74, 1.18, 23.1], [-10.3, 6.2, 23.66], [-10.31, 2.86, 23.88], [-11.11, 10.65, 23.93], [-8.91, 4.59, 24.89], [-12.52, 8.92, 24.93], [-12.4, 0.13, 25.15], [-10.95, 7.25, 25.71], [-10.89, 1.86, 26.0], [-10.51, 10.14, 28.03], [-10.42, 4.95, 28.18], [-9.01, 11.95, 28.69], [-8.82, 3.24, 28.7], [-12.41, 7.48, 29.3], [-10.21, 1.5, 29.73], [-11.01, 9.26, 30.22], [-11.04, 5.71, 30.39], [-12.58, 11.01, 30.92], [-12.58, 3.94, 30.95], [-10.92, 4.34, 52.64], [-13.24, 1.03, 52.64], [-10.86, 1.82, 52.44], [-9.05, 5.07, 52.26], [-6.98, 5.39, 52.02], [-4.38, 9.09, 52.03], [-1.33, 1.99, 50.65], [-12.17, 4.96, 50.65], [-5.78, 4.93, 50.46], [-3.54, 8.12, 50.46], [-11.85, 2.52, 50.58], [-12.05, 7.18, 50.5], [-14.65, 9.0, 50.62], [-4.82, 6.64, 50.98], [-9.6, 5.46, 50.44], [-14.48, 4.36, 50.51], [-15.59, 11.58, 48.96], [-4.4, 4.46, 48.96], [-2.63, 7.0, 48.96], [-8.73, 2.93, 48.96], [-13.18, 7.97, 48.7], [-11.15, 2.03, 48.48], [-4.67, 11.05, 48.54], [-2.39, 4.94, 48.69], [-10.84, 4.46, 48.21], [-13.38, 5.44, 48.22], [-2.21, 2.96, 48.22], [-0.41, 0.91, 48.21], [-3.53, 8.0, 46.67], [-5.66, 4.97, 46.67], [-12.12, 4.97, 46.67], [-1.33, 1.94, 46.67], [-14.28, 8.74, 46.67], [-9.95, 1.2, 46.67], [-12.46, 2.95, 46.67], [-3.11, 0.93, 46.67], [-3.12, 5.45, 46.67], [-3.95, 10.56, 46.67], [-13.38, 5.46, 45.08], [-10.86, 4.48, 45.08], [-0.44, 0.93, 45.08], [-2.22, 2.95, 45.08], [-11.01, 1.94, 44.74], [-4.56, 1.94, 44.74], [-2.43, 4.97, 44.74], [-4.64, 11.03, 44.74], [-4.4, 4.48, 44.4], [-15.58, 11.52, 44.4], [-8.68, 2.95, 44.4], [-2.64, 6.99, 44.4], [-1.33, 1.94, 42.81], [-12.12, 4.97, 42.81], [-5.66, 4.97, 42.81], [-3.53, 8.0, 42.81], [-12.08, 2.68, 42.81], [-3.5, 1.2, 42.81], [-6.0, 2.95, 42.81], [-5.32, 6.99, 42.81], [-5.32, 11.51, 42.81], [-1.75, 4.49, 42.81], [-6.92, 5.46, 41.22], [-4.4, 4.48, 41.22], [-2.64, 6.99, 41.22], [-4.43, 9.01, 41.22], [-4.56, 1.94, 40.88], [-11.02, 1.94, 40.88], [-4.64, 11.03, 40.88], [-2.43, 4.97, 40.88], [-10.86, 4.48, 40.54], [-13.38, 5.46, 40.54], [-2.22, 2.95, 40.54], [-0.43, 0.93, 40.54], [-3.48, 7.93, 38.95], [-5.58, 4.94, 38.96], [-12.15, 5.0, 38.96], [-1.37, 1.96, 38.96], [-5.58, 2.65, 38.91], [-5.69, 7.25, 38.96], [-12.48, 2.96, 38.96], [-3.11, 0.93, 38.97], [-3.1, 5.44, 38.93], [-3.93, 10.53, 38.94], [-13.39, 5.46, 37.39], [-10.86, 4.49, 37.41], [-0.44, 0.91, 37.4], [-2.23, 2.96, 37.39], [-11.16, 2.03, 37.16], [-4.53, 1.92, 36.86], [-2.38, 4.93, 36.87], [-4.67, 11.05, 37.09], [-4.4, 4.45, 36.63], [-6.92, 5.53, 36.63], [-4.5, 8.98, 36.63], [-2.62, 6.99, 36.64], [-1.3, 1.96, 34.98], [-12.13, 4.95, 35.04], [-5.77, 4.93, 35.14], [-3.54, 8.11, 35.15], [-11.84, 2.53, 35.03], [-3.39, 1.12, 35.07], [-6.03, 2.94, 34.98], [-4.78, 6.6, 34.6], [-5.35, 11.49, 35.17], [-14.47, 4.36, 35.09], [-6.98, 5.39, 33.58], [-4.39, 9.08, 33.58], [-10.86, 1.75, 33.13], [-4.8, 11.12, 33.33], [-10.97, 4.51, 32.98], [-13.26, 1.03, 33.02], [-6.67, 10.4, 52.64], [-8.99, 7.09, 52.64], [-6.6, 7.88, 52.44], [-4.79, 11.14, 52.26], [-15.65, 11.45, 52.02], [-8.63, 3.03, 52.03], [-10.0, 8.06, 50.65], [-7.92, 11.02, 50.65], [-14.44, 10.99, 50.46], [-7.79, 2.05, 50.46], [-7.6, 8.58, 50.58], [-3.39, 1.12, 50.5], [-5.98, 2.93, 50.62], [-9.07, 0.58, 50.98], [-5.35, 11.53, 50.44], [-10.23, 10.42, 50.51], [-6.92, 5.51, 48.96], [-13.07, 10.52, 48.96], [-6.88, 0.93, 48.96], [-4.48, 8.99, 48.96], [-4.51, 1.91, 48.7], [-6.9, 8.09, 48.48], [-8.92, 4.99, 48.54], [-11.06, 11.0, 48.69], [-6.59, 10.53, 48.21], [-9.13, 11.51, 48.22], [-10.87, 9.02, 48.22], [-9.08, 6.98, 48.21], [-7.79, 1.94, 46.67], [-14.33, 11.03, 46.67], [-7.87, 11.03, 46.67], [-9.99, 8.0, 46.67], [-5.62, 2.68, 46.67], [-5.7, 7.26, 46.67], [-8.21, 9.01, 46.67], [-11.78, 6.99, 46.67], [-11.78, 11.51, 46.67], [-8.2, 4.49, 46.67], [-9.13, 11.52, 45.08], [-6.61, 10.54, 45.08], [-9.1, 6.99, 45.08], [-10.89, 9.01, 45.08], [-6.76, 8.0, 44.74], [-13.22, 8.0, 44.74], [-11.1, 11.03, 44.74], [-8.89, 4.97, 44.74], [-13.07, 10.54, 44.4], [-6.92, 5.46, 44.4], [-4.43, 9.01, 44.4], [-6.89, 0.93, 44.4], [-9.99, 8.0, 42.81], [-7.87, 11.03, 42.81], [-14.33, 11.03, 42.81], [-7.79, 1.94, 42.81], [-7.82, 8.74, 42.81], [-12.16, 7.26, 42.81], [-14.67, 9.01, 42.81], [-9.57, 0.93, 42.81], [-9.58, 5.45, 42.81], [-10.41, 10.56, 42.81], [-15.59, 11.52, 41.22], [-13.07, 10.54, 41.22], [-6.9, 0.93, 41.22], [-8.68, 2.95, 41.22], [-13.22, 8.0, 40.88], [-6.76, 8.0, 40.88], [-8.89, 4.97, 40.88], [-11.1, 11.03, 40.88], [-6.61, 10.54, 40.54], [-9.12, 11.52, 40.54], [-10.89, 9.01, 40.54], [-9.1, 6.99, 40.54], [-7.74, 1.87, 38.95], [-14.25, 11.0, 38.96], [-7.9, 11.07, 38.96], [-10.04, 8.02, 38.96], [-14.25, 8.72, 38.91], [-9.95, 1.19, 38.95], [-8.22, 9.02, 38.97], [-11.78, 6.99, 38.97], [-11.76, 11.49, 38.93], [-8.17, 4.47, 38.94], [-9.14, 11.52, 37.38], [-6.6, 10.54, 37.42], [-9.1, 6.97, 37.43], [-10.88, 9.02, 37.39], [-6.9, 8.09, 37.17], [-13.19, 7.98, 36.87], [-11.05, 11.0, 36.87], [-8.92, 4.98, 37.1], [-13.07, 10.51, 36.65], [-15.58, 11.6, 36.64], [-8.76, 2.91, 36.66], [-6.88, 0.93, 36.65], [-9.97, 8.03, 34.98], [-7.89, 11.0, 35.01], [-14.43, 10.99, 35.16], [-7.82, 2.04, 35.15], [-7.59, 8.58, 35.05], [-12.06, 7.2, 35.07], [-14.67, 9.0, 34.99], [-9.01, 0.52, 34.58], [-9.58, 5.48, 35.18], [-10.23, 10.42, 35.08], [-15.66, 11.46, 33.61], [-8.76, 3.05, 33.67], [-6.56, 7.84, 33.17], [-9.05, 5.11, 33.33], [-6.69, 10.38, 32.96], [-8.98, 7.12, 32.97]], "largest_force_eV_per_A": 0.074}, "notes_on_the_results": {"warnings": ["In the slab of La₂Hf₂O₇, the elements' potentials have shifted from the bulk's by amounts that differ by 0.26 eV, and their mean places its edges.", "La₂Hf₂O₇'s bare levels, and so the dipole, are those of its partly filled plane, and may be far from a real surface's. So may the line-up, where the crystals hardly bond."]}, "run_times": ["structure search with the learned potential PET-MAD and D3 (370 atoms): 1,531 s on 16 vCPUs (AMD EPYC).", "r²SCAN+rVV10 potentials and edges of a bulk crystal in our DFT code, 2 runs (20 to 22 atoms): 7 to 9 s each on 16 vCPUs (AMD EPYC).", "HSE06 band edges of a bulk crystal in our DFT code (20 atoms): 35 s on 16 vCPUs (AMD EPYC).", "HSE06 band edges of a bulk crystal in our DFT code (22 atoms): 20 s on 60 vCPUs (AMD EPYC).", "r²SCAN+rVV10 relaxation of a slab in our DFT code (370 atoms): 2,997 s on 60 vCPUs (Intel Xeon).", "r²SCAN+rVV10 single point of a slab in our DFT code (370 atoms): 604 s on 60 vCPUs (Intel Xeon).", "r²SCAN+rVV10 relaxation of a slab in our DFT code, 2 runs (150 to 220 atoms): 529 to 813 s each on 16 vCPUs (Intel Xeon).", "r²SCAN+rVV10 single point of a slab in our DFT code, 2 runs (150 to 220 atoms): 128 to 153 s each on 16 vCPUs (AMD EPYC)."]}